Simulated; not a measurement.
{"formula": "La4Pd12As", "space_group": "Im-3m", "property": "orbital make-up of the electronic states", "method": {"name": "r²SCAN, with Löwdin's projections of the states", "program": "our DFT code", "known_error": "In our tests on 61 crystals, our DFT code and VASP agreed within 0.05 eV on a centre and 1 point on a share nine times in ten, but another choice of orbitals often changes a share by 10 to 60% of itself, and typically moves a centre by 0.1 eV, or by 0.3 for an early metal's d and 0.7 for a metal's p."}, "notes": ["Our DFT code projects the states on free atoms' orbitals, made orthogonal by Löwdin's method, and our own script averages over energy, so counts and shares are approximate.", "A shell's centre is the mean energy of the middle 80% of its filled states, over all its element's atoms, and its marks are the means around their 10% and 90% points. Its count includes its share of the bonds, so a formally empty shell has one too.", "Energies are from the Fermi level, and states are counted down to −12 eV, or −17 for La 5d, As 4s and As 4p. A shell may have gaps between its marks, so its centre is a mean and needn't be a level. Weight in a distant band can pull a mark far out, and the centre too.", "Densities of states are of both spins, and are converged to about 5%, except beside narrow peaks and in dips. Those at the Fermi level are averaged over about 0.1 eV, so beside a steep edge they take in its tail.", "The rest of the states lies in shells that aren't named, such as most elements' outer s, or in no orbital, as between the atoms. Most metals' empty p shells aren't projected on, so their neighbours' counts and shares take in part of that weight.", "The d shell of La is wide enough to take in part of the neighbours' states, so its weight in the filled states and at the Fermi level can be too high.", "The f shell of La is empty in the free atom, so its count is mixed in from other states, and its weight in the filled states and at the Fermi level depends much on the projection."], "structure": {"cell": {"a": 8.613}, "sites": [["La", "8c", 0.25, 0.25, 0.25], ["Pd", "12d", 0.25, 0, 0.5], ["Pd", "12e", 0.2912, 0, 0], ["As", "2a", 0, 0, 0]], "relaxed_in": "r²SCAN", "starting_structure": "a guess, made by putting other elements into another crystal's structure, and relaxing or resizing it with learned potentials"}, "values": {"filled_shells": {"La 5d": {"electrons_per_atom": 2.0, "centre_eV": -3.37, "lower_mark_eV": -5.1, "upper_mark_eV": -1.0}, "La 4f": {"electrons_per_atom": 0.2, "centre_eV": -2.89, "lower_mark_eV": -4.4, "upper_mark_eV": -1.0}, "Pd 4d": {"electrons_per_atom": 9.3, "centre_eV": -3.3, "lower_mark_eV": -4.7, "upper_mark_eV": -1.8}, "As 4s": {"electrons_per_atom": 1.5, "centre_eV": -12.4, "lower_mark_eV": -12.5, "upper_mark_eV": -8.3}, "As 4p": {"electrons_per_atom": 3.6, "centre_eV": -4.44, "lower_mark_eV": -6.0, "upper_mark_eV": -0.8}}, "states_at_the_fermi_level_per_eV_per_atom": 0.21, "mean_states_per_eV_per_atom_in_ranges_from_the_fermi_level": {"−1.5 to 0 eV": 0.33, "−0.3 to 0 eV": 0.25, "0 to 0.3 eV": 0.24, "0 to 1.5 eV": 0.51}, "shares_at_the_fermi_level_percent": {"Pd 4d": 32, "La 5d": 23, "As 4p": 11, "La 4f": 3, "the rest": 31}, "states_at_the_fermi_level_per_eV_per_atom_of_its_element": {"La 5d": 0.21, "La 4f": 0.026, "Pd 4d": 0.098, "As 4s": 0.008, "As 4p": 0.39}}, "ground_state": {"method": "r²SCAN", "program": "our DFT code", "energy_above_hull_meV_per_atom": 0, "magnetic_order": "none"}, "notes_on_the_results": {"notes": ["Within 1.5 eV of the Fermi level the density of states, per eV and atom and averaged over about 0.1 eV, is highest (1.26) at the lower end of that range. Within 1.5 eV of the Fermi level it is lowest (0.17) at −1.10 eV."]}, "run_times": {"this_property": ["Our DFT code, r²SCAN single point with density of states (17 atoms, 6×6×6 k-mesh, 11×11×11 k-mesh for the density of states): 24 s on 16 vCPUs (AMD EPYC)."]}}